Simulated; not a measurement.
{"formula": "Ba4TiRu3O12", "space_group": "R-3m", "property": "surface energy and band edges", "of": {"face": "(0 0 0 1)", "termination": "half a plane of Ti, with 3 O at 1.12 Å beneath it as cut"}, "method": {"name": "r²SCAN on a slab, with HSE06 for the band edges that are marked so", "program": "dft"}, "notes": ["The cut leaves half of one plane on each side, and a face that ends in a whole plane can have very different values.", "The cut breaks 21.1 Ba–O (2.91 Å) and 10.6 Ti–O (1.98 Å) bonds per nm², for the two new faces together.", "The slab is bare and stoichiometric. A learned potential (PET-OMat) chose its cut and starting positions, from which r²SCAN relaxed it, with its middle held.", "The remaining notes are on the crystal's structure and ground state.", "r²SCAN can choose the wrong magnetic order, or give one to a crystal that really has none."], "caution": "Some of these results are doubtful; see the notes after them.", "values": {"surface_energy_J_per_m2": null, "ionisation_energy_eV": null, "electron_affinity_eV": null}, "structure": {"cell": {"a": 5.729, "c": 28.514}, "sites": [["Ba", "6c", 0, 0, 0.1262], ["Ba", "6c", 0, 0, 0.289], ["Ti", "3a", 0, 0, 0], ["Ru", "3b", 0, 0, 0.5], ["Ru", "6c", 0, 0, 0.4109], ["O", "18h", 0.1556, 0.8444, 0.4547], ["O", "18h", 0.1645, 0.8355, 0.0391]], "relaxed_in": "r²SCAN", "starting_structure": "a guess, made by putting other elements into another crystal's structure, and relaxing or resizing it with learned potentials", "slab": {"atoms": 120, "thickness_A": 28.5, "surface_cell": {"a": 5.73, "b": 9.92, "gamma": 90.0}}}, "ground_state": {"method": "r²SCAN", "program": "dft", "energy_above_hull_meV_per_atom": 3, "magnetic_order": "antiferromagnetic"}, "notes_on_the_results": {"notes": ["Those differ slightly, which adds to the error of any difference between the runs, and can by itself fail a check.", "The slab, or the cell that it's set against, may not have kept the crystal's state of spins and orbitals. So its figures are unreliable, and none is given as a value.", "The remaining notes are on the crystal's structure and ground state.", "Without a U, the gap in r²SCAN of a compound with moments on an open d shell can be several times too narrow.", "The ground state leaves out spin–orbit coupling, which is strong on Ru, and can change or remove the moments, and with them the order and any gap."], "on_the_method": {"known_error": "None applies, since it gives no value."}}, "run_times": {"this_property": ["The learned potential PET-OMat, first guess at the structure, which DFT may not use (20 atoms): 19 s on 4 vCPUs (AMD EPYC).", "The learned potential PET-OMat, screening and relaxations of candidate slabs, 4 runs: from 75 s (at most 96 atoms, 1 face) to 18 min (at most 200 atoms, 6 faces) on 16 vCPUs (AMD EPYC), summing to 25 min.", "r²SCAN single point, 23 runs (spin-polarised): from 33 s (40 atoms, 16 k-points, cell with vacuum) to 20 min (100 atoms, 60 k-points, cell with vacuum) on 16 vCPUs, summing to 1.7 h.", "r²SCAN single point, 2 runs (20 atoms, spin-polarised): 55 s (100 k-points) and 96 s (105 k-points) on 4 vCPUs (AMD EPYC).", "r²SCAN single point, 2 runs (60 k-points, spin-polarised, cell with vacuum): 7.1 min (100 atoms) and 12 min (120 atoms) on 32 vCPUs (AMD EPYC).", "r²SCAN relaxation in a fixed cell, 13 runs (spin-polarised, cell with vacuum): from 77 s (40 atoms, 49 k-points, 5 steps) to 18 min (120 atoms, 28 k-points, 6 steps) on 16 vCPUs (AMD EPYC), summing to 89 min.", "r²SCAN single point with band energies, 3 runs (100 atoms, bands at 18 k-points, spin-polarised, cell with vacuum): from 5.9 min (15 k-points) to 25 min (60 k-points) on 16 vCPUs (AMD EPYC), summing to 45 min.", "r²SCAN single point with band energies, 2 runs (20 atoms, bands at 1 k-point, spin-polarised): 17 s (32 k-points) and 24 s (64 k-points) on 4 vCPUs (AMD EPYC).", "HSE06 single point with band energies (20 atoms, 32 k-points, bands at 2 k-points, spin-polarised): 84 s on 16 vCPUs (AMD EPYC).", "HSE06 single point, 4 runs (spin-polarised, cell with vacuum): from 13 min (60 atoms, 6 k-points) to 18 min (60 atoms, 8 k-points) on 16 vCPUs (AMD EPYC), summing to 63 min.", "HSE06 single point (80 atoms, 12 k-points, spin-polarised, cell with vacuum): 20 min on 32 vCPUs (AMD EPYC).", "r²SCAN relaxation in a fixed cell (40 atoms, 16 k-points, spin-polarised, cell with vacuum, 10 steps): 7.2 min on 16 vCPUs (AMD EPYC).", "Together these used 109 vCPU-hours.", "These runs were for 5 cuts of its faces together."]}}